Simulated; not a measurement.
{"series": "Adsorption of the compounds M(NMe2)4 on fluorinated anatase TiO₂(101), with 5.2 terminal F and 5.2 bridging F per nm²", "what_changes": "the central atom M", "about": "These values are gathered from the members' own records, and the series may have further members that aren't given here. A pair of members is compared in the methods that have both. The methods disagree on it if two put it in opposite orders, each by more than any stated margin, and it's otherwise too close to tell if one is within that margin. Signs are counted likewise. A percentage is null where the mean size is within the margin. Agreement between methods doesn't show that they're right.", "quantities": [{"quantity": "adsorption energy, in eV", "methods_and_checks": ["Plane-wave PAW DFT, with one adsorbate in a periodic slab's cell. A learned potential proposed the poses, r²SCAN+rVV10 relaxed the best, and the other functionals took its lowest structure, which they relaxed again on metals and left as it was elsewhere, so another form may be lower in them. Each value is for the lowest structure found in which the adsorbate stays whole, counted from the clean slab and the free adsorbate, and is negative for binding. A member that reacted in every start, or in effect in its lowest structure, is missing. Reactions weren't searched for and no barrier was calculated, so a member with no remark on a lower product may be only metastable too. Members can also differ in their cell, as each one's coverage shows, and unlike surfaces in their slab's thickness and in how fully they're ended."], "members": [{"member": "Ti(NMe2)4", "note": "0.9 per nm²; Ti bonded to the surface's F at 2.11 Å; on a denser k-mesh than usual; this state may have a partly filled band, so its energy may depend more than usual on the coverage; its class is unchecked against measurements; its own record has a doubt", "r²SCAN+rVV10": -1.67, "rev-vdW-DF2": -1.46, "RPBE-D3": -1.5}, {"member": "Zr(NMe2)4", "note": "0.9 per nm²; Zr bonded to the surface's F at 2.20 Å; on a denser k-mesh than usual; this state may have a partly filled band, so its energy may depend more than usual on the coverage; the search also met a lower product of a reaction, at -2.22 eV in r²SCAN+rVV10; its class is unchecked against measurements; its own record has a doubt", "r²SCAN+rVV10": -2.05, "rev-vdW-DF2": -1.83, "RPBE-D3": -1.85}, {"member": "Sn(NMe2)4", "note": "0.9 per nm²; no bond to the surface; the search also met a lower product of a reaction, at -1.36 eV in r²SCAN+rVV10; that product may have a partly filled band, so its energy may depend more than usual on the coverage; its class is unchecked against measurements; its own record has a doubt", "r²SCAN+rVV10": -1.3, "rev-vdW-DF2": -1.2, "RPBE-D3": -1.26, "HSE06-D3": -0.95}, {"member": "Hf(NMe2)4", "note": "0.9 per nm²; Hf bonded to the surface's F at 2.16 Å; on a denser k-mesh than usual; this state may have a partly filled band, so its energy may depend more than usual on the coverage; the search also met a lower product of a reaction, at -2.56 eV in r²SCAN+rVV10; that product may have a partly filled band, so its energy may depend more than usual on the coverage; its class is unchecked against measurements; its own record has a doubt", "r²SCAN+rVV10": -1.95, "rev-vdW-DF2": -1.74, "RPBE-D3": -1.75}], "agreement": {"margin": 0.05, "all methods": {"on_each_member's_sign": {"agree": 4, "disagree": 0}, "on_each_pair's_order": {"agree": 6, "disagree": 0}}, "rev-vdW-DF2 against r²SCAN+rVV10": {"on_each_member's_sign": {"agree": 4, "disagree": 0}, "on_each_pair's_order": {"agree": 6, "disagree": 0}, "mean_difference": 0.185, "mean_absolute_difference_as_percent_of_the_mean_size": 10.6, "mean_absolute_difference_in_changes_between_members_as_percent_of_their_mean_size": 14.2}, "RPBE-D3 against r²SCAN+rVV10": {"on_each_member's_sign": {"agree": 4, "disagree": 0}, "on_each_pair's_order": {"agree": 6, "disagree": 0}, "mean_difference": 0.152, "mean_absolute_difference_as_percent_of_the_mean_size": 8.8, "mean_absolute_difference_in_changes_between_members_as_percent_of_their_mean_size": 20.2}}}]}